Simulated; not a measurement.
{"film": "amorphous Ga₂O₃", "defect": "one added O", "series": "Added O atoms in amorphous Ga₂O₃, from site to site", "method": "Plane-wave PAW DFT in our DFT code, at the one k-point (¼, ¼, ¼) and at the film's own fixed lattice. r²SCAN found the structures, with the middle of a smooth cutoff at 330 eV in the searches and then at 540 eV. HSE06, DD-PBE0 and HISS are single points at those structures, at 510 eV. DD-PBE0 has 1/ε∞ = 0.307 of exact exchange, by the film's calculated ε∞, and HISS is a double range-separated hybrid. An even number of electrons was relaxed without spin, and then tested for a lower magnetic state in r²SCAN, but in the hybrids only at a peroxide's saddles with a narrow gap. \"HSE06, relaxed\" is no single point, but has each structure converged again in HSE06. At each charge DFT relaxed starting structures about the site. Where a first round of those gave a form of the wanted sort, with an even number of electrons, a learned potential proposed more. The lowest form of that sort was taken, which needn't be the lowest in the cell. Where hops were searched, it then settled, step by step, into any lower minimum that it reaches with its charge kept, either over less than 0.2 eV or, if that minimum is no hop away, by a way no higher than its lowest hop. The film wasn't annealed about it. At −2 the added O is an oxide ion like the rest, and is taken to be the one that is left over when all O are matched to the perfect film's sites by the least movement. At 0 two O are bonded, as a peroxide. The first starts lay within about 3.5 Å of the chosen O, and were followed wherever they relaxed to. The charge −1, which has one hole within 4.2 Å of the added O, was searched from their forms. A single hole counts as trapped if two atoms have at least 0.45 of its spin in r²SCAN, by Hirshfeld's moments. r²SCAN tends to spread a hole, and to distort the film too little about it. It may find none where a hybrid would, and the hybrids' single points may bind one too weakly. That, or a missed form, would make the correlation energy U too low. So a hole was also relaxed in HSE06 directly, with the metals pushed back from one O near the defect, and the spin set there. It began from r²SCAN's lowest minimum, or from the form with no hole, and r²SCAN's starts may include its result. In \"HSE06, relaxed\", levels and comparisons between sites take the lower of the two forms, unless that hole went over 4.2 Å away. Where it's over 0.1 eV the lower, those comparisons leave out the other methods' values that involve this charge, as a film's means always do. They leave out those values in every method where HSE06's hole didn't stay at the defect, and r²SCAN's lies over 0.2 eV above one that spread or went elsewhere. A hop moves the defect by over 1.5 Å, or changes which anions are bonded to each other. It keeps its charge all the way, and in r²SCAN has a barrier back of at least 0.15 eV. Ways on which the charge leaves for a band weren't aimed at, and don't count. An oxide ion often moves by pushing on the next, so any O within 3 Å of it may make that move. But where the spare's own place moves no more than 1.5 Å, it's called a rearrangement, and isn't ranked among the ion's hops. A peroxide's paths were searched without spin, so a lower one on which its two holes part would be missed. A hop's barrier is r²SCAN's highest saddle over the start, with no zero-point energy or correction for images. Where it has several, those within 0.1 eV of that one were tested too, and some lower ones, as where its prefactor is large. So was every saddle at which a peroxide's bond is over 1.6 Å long, or shared with a third O, as the hybrids raise those. Its rate adds the waiting time over any of them that lengthens the wait by a quarter or more in some method. An untested one may still be the slowest. A rate is along that one way, and counts no time in any minimum but the start. A hop's end may fall further. A single hop may be undone, so these aren't the activation energies of diffusion. Climbing-image nudged elastic bands (NEBs) ran towards the likeliest neighbouring minima. A saddle was sought at each hump, and any that converged was relaxed down both sides, until saddles, or NEBs with no hump, joined the two ends, or a few rounds had run. The lowest hops found are given, with each sort of end in turn. Rates are from harmonic transition-state theory with quantum modes and no thermal expansion, times Skodje and Truhlar's tunnelling factor for a parabolic barrier. A prefactor is one saddle's rate divided by exp(−barrier/kT), so it includes the zero-point energy, which the barrier leaves out. Every method's rate has r²SCAN's prefactor, in which any other mode within 15 cm⁻¹ of zero counts as 15. The modes are the whole cell's, at the lower cutoff. Structures and charges are r²SCAN's. A way that was still unjoined after a few rounds of NEBs was dropped, unless those put it under every joined hop, in which case more were run. In, Ga and Zn count as bonded to O, F or N within 2.65, 2.35 and 2.5 Å, and to Cl within 0.35 more. Two anions are bonded within 2.1 Å, or 2.3 with Cl. A metal's count of O leaves out an added O₂. Its bond to O is broken or made if it passes that length by 0.15 Å on both sides.", "film's_making": "The film is modelled by 8 cubic, periodic and stoichiometric cells of 180 atoms, with no surface and no hydrogen of their own. A learned potential cooled each from a melt, at 10 K/ps from 1,900 to 700 K, at no pressure. r²SCAN relaxed the cells to zero pressure, though a cube keeps a shear stress of about 1 GPa, and aged them: it put a vacancy (neutral, and +2) or a proton at each O, or a hydride beside each metal atom, relaxed, undid that and relaxed again, and kept any form that was over 0.04 eV lower with no O–O or metal–metal bond. A wider search can still find lower ones. A sputtered or ALD film isn't made so, and its structure may differ.", "known_errors": "At 14 sites of seven such defects in two compositions, r²SCAN's search was repeated with about twice the starts and paths. Two, of F and Cl in an O's place, found lower starts and hadn't ended. Of the others' 14 lowest barriers, eight stayed within 0.05 eV, and six fell, by 3 to 23%, so a lower hop is often missed. Converged again in cells four times as large, in r²SCAN at the lower cutoff, 13 barriers moved by 0.06 eV (root mean square; 4% of their mean), and one of them by about 20%. Another, which moves 26 atoms, didn't converge there. At the same structures, 94 r²SCAN barriers, none of them O₂'s, differed in VASP by 0.05 eV (root mean square; 4% of their mean), and the oxide ion's by 9%. Against the RPA at the same structures, 131 barriers of F, Cl, N₂ and the oxide ion differed by 8% in r²SCAN, 4% in HSE06, 5% in DD-PBE0 and 14% in HISS (root mean squares, over their mean of 1.3 eV). But 31 of a peroxide were on average 5% under the RPA's in r²SCAN, and 28% over it in HSE06, 33% in DD-PBE0 and 55% in HISS. These defects' prefactors weren't tested, and nor was the harmonic approximation.", "lab_check": "We know of no measured barrier or rate that is surely this defect's, so these values are unchecked.", "cell": {"atoms": "Ga72 O108", "side_Å": 12.8, "film's_density_g/cm³": 5.26}, "site": "cell 7, site 166, an O that was chosen at random, apart from its cell's others", "charges": [{"charge": "−2", "start": {"it_is": "an oxide ion", "its_anions": [{"atom": "O", "its_metals_(and_how_many_O_each_has)": "Ga at 1.81 Å (4 O), Ga at 1.91 Å (5 O), Ga at 2.06 Å (5 O), Ga at 2.32 Å (5 O)", "Bader_charge_e": -1.33}]}, "other_charges'_lowest_forms,_with_electrons_at_the_conduction_edge": {"0": {"away_Å": 2.1, "over_this_start,_with_that_move_but_no_barrier_eV": {"r²SCAN": 3.14, "HSE06": 3.54, "DD-PBE0": 4.61, "HISS": 4.33, "HSE06, relaxed": 3.58}}, "−1": {"away_Å": 0.2, "over_this_start,_with_that_move_but_no_barrier_eV": {"r²SCAN": 1.91, "HSE06": 2.31, "DD-PBE0": 2.86, "HISS": 2.78, "HSE06, relaxed": 2.32}}}, "search": "22 relaxations at neighbouring places, 21 NEBs and 16 saddles, some of which may be the same", "hops": [{"hop": "the spare oxide ion moves on", "the_spare's_place_moves,_whichever_O_takes_it,_by_Å": 5.16, "saddles_on_the_way": 3, "film's_change": {"furthest_move": "O by 2.40 Å", "move_over_0.5_Å": "6 O and 3 Ga", "bonds_broken": "8 Ga–O", "bonds_made": "8 Ga–O"}, "saddle": {"its_unstable_mode_moves_most": "O", "moving_O's_metals": "Ga at 1.85 Å (5 O), Ga at 1.91 Å (5 O), Ga at 1.92 Å (5 O)", "atoms_within_3.5_Å_of_the_moving_O_xyz": "O 0.00 0.00 0.00; Ga 1.60 0.91 -0.22; Ga -1.50 -1.04 -0.56; Ga -0.11 -0.11 1.91; O 1.37 1.12 1.68; O -0.97 -2.03 0.94; Ga -0.91 1.41 -1.79; O 0.97 0.99 -2.03; O -2.30 0.79 -0.72; O -1.76 0.62 2.25; O -1.08 -1.69 -2.29; O 3.06 -0.24 0.03; Ga -2.82 1.56 1.01; O 1.66 -2.67 -1.32", "imaginary_wavenumber_cm⁻¹": 157}, "end": {"it_is": "an oxide ion", "its_anions": [{"atom": "O", "its_metals_(and_how_many_O_each_has)": "Ga at 1.82 Å (4 O), Ga at 1.87 Å (5 O), Ga at 2.05 Å (5 O)", "Bader_charge_e": -1.32}]}, "end_over_the_start_eV": {"r²SCAN": 0.09, "HSE06": 0.11, "DD-PBE0": 0.13, "HISS": 0.11, "HSE06, relaxed": 0.11}, "barrier_eV": {"r²SCAN": 1.35, "HSE06": 1.36, "DD-PBE0": 1.4, "HISS": 1.52, "HSE06, relaxed": 1.36}, "barrier's_range_across_methods": {"eV": 0.17, "percent_of_their_mean": 12}, "repeats": [{"method": "r²SCAN in VASP 6.6.1, with its usual PAW potentials (In_d, Ga_d, Zn and O), at 600 eV and at the same k-point and structures. Where a filled level lies within 0.5 eV of the conduction edge, the lower of a singlet and a triplet is taken. A charged cell's PBEsol start warns of BRMIX, as it begins from neutral atoms.", "barrier_eV": 1.32}], "zero-point_change_eV": -0.01, "rates": {"100 °C": {"prefactor_THz": 1.7, "log10_of_the_rate_per_second": {"r²SCAN": -5.9, "HSE06": -6.1, "DD-PBE0": -6.7, "HISS": -8.3, "HSE06, relaxed": -6.2}, "range_in_decades": 2.3}, "250 °C": {"prefactor_THz": 1.6, "log10_of_the_rate_per_second": {"r²SCAN": -0.8, "HSE06": -0.9, "DD-PBE0": -1.3, "HISS": -2.4, "HSE06, relaxed": -0.9}, "range_in_decades": 1.7}, "400 °C": {"prefactor_THz": 1.5, "log10_of_the_rate_per_second": {"r²SCAN": 2.1, "HSE06": 2.0, "DD-PBE0": 1.7, "HISS": 0.8, "HSE06, relaxed": 2.0}, "range_in_decades": 1.3}}}, {"hop": "the spare oxide ion moves on", "the_spare's_place_moves,_whichever_O_takes_it,_by_Å": 5.66, "saddles_on_the_way": 2, "film's_change": {"furthest_move": "O by 1.59 Å", "move_over_0.5_Å": "8 O and 2 Ga", "bonds_broken": "7 Ga–O", "bonds_made": "6 Ga–O"}, "saddle": {"its_unstable_mode_moves_most": "O", "moving_O's_metals": "Ga at 1.85 Å (5 O), Ga at 1.90 Å (5 O), Ga at 1.91 Å (5 O)", "atoms_within_3.5_Å_of_the_moving_O_xyz": "O 0.00 0.00 0.00; Ga -1.75 -0.28 0.55; Ga 1.67 -0.60 0.67; Ga 0.64 1.68 -0.64; O 1.86 1.38 0.86; O -2.18 0.17 -1.33; Ga -0.16 -2.48 -0.91; O 1.57 -1.86 -1.06; O 0.55 0.97 -2.44; O -1.70 -2.14 0.11; O -1.10 0.27 2.51; O 1.11 -1.47 2.22; Ga 1.91 -0.32 -2.62; O -0.67 -1.83 -2.61; O -0.46 3.26 -0.46; O 3.19 0.09 -1.31", "imaginary_wavenumber_cm⁻¹": 93}, "end": {"it_is": "an oxide ion", "its_anions": [{"atom": "O", "its_metals_(and_how_many_O_each_has)": "Ga at 1.86 Å (4 O), Ga at 1.90 Å (6 O), Ga at 1.97 Å (5 O)", "Bader_charge_e": -1.33}]}, "end_over_the_start_eV": {"r²SCAN": 1.34, "HSE06": 1.31, "DD-PBE0": 1.3, "HISS": 1.29, "HSE06, relaxed": 1.3}, "barrier_eV": {"r²SCAN": 1.51, "HSE06": 1.53, "DD-PBE0": 1.54, "HISS": 1.58, "HSE06, relaxed": 1.53}, "barrier's_range_across_methods": {"eV": 0.07, "percent_of_their_mean": 5}, "zero-point_change_eV": -0.01, "rates": {"100 °C": {"prefactor_THz": 6.2, "log10_of_the_rate_per_second": {"r²SCAN": -7.6, "HSE06": -7.8, "DD-PBE0": -8.0, "HISS": -8.6, "HSE06, relaxed": -7.9}, "range_in_decades": 1.0}, "250 °C": {"prefactor_THz": 6.4, "log10_of_the_rate_per_second": {"r²SCAN": -1.8, "HSE06": -1.9, "DD-PBE0": -2.0, "HISS": -2.5, "HSE06, relaxed": -1.9}, "range_in_decades": 0.7}, "400 °C": {"prefactor_THz": 6.5, "log10_of_the_rate_per_second": {"r²SCAN": 1.5, "HSE06": 1.4, "DD-PBE0": 1.3, "HISS": 1.0, "HSE06, relaxed": 1.4}, "range_in_decades": 0.5}}}], "barriers_of_the_other_hops_that_were_found,_in_r²SCAN_at_the_lower_cutoff_eV": [1.7, 1.89, 2.19]}, {"charge": "0", "start": {"it_is": "a peroxide ion", "bonds": ["O–O at 1.472 Å"], "its_anions": [{"atom": "O", "its_metals_(and_how_many_O_each_has)": "Ga at 1.93 Å (4 O), Ga at 1.96 Å (4 O)", "Bader_charge_e": -0.75}, {"atom": "O", "its_metals_(and_how_many_O_each_has)": "Ga at 2.03 Å (6 O), Ga at 2.12 Å (6 O)", "Bader_charge_e": -0.68}]}, "other_charges'_lowest_forms,_with_electrons_at_the_conduction_edge": {"−1": {"away_Å": 2.0, "over_this_start,_with_that_move_but_no_barrier_eV": {"r²SCAN": -1.23, "HSE06": -1.23, "DD-PBE0": -1.74, "HISS": -1.55, "HSE06, relaxed": -1.25}}, "−2": {"away_Å": 2.1, "over_this_start,_with_that_move_but_no_barrier_eV": {"r²SCAN": -3.14, "HSE06": -3.54, "DD-PBE0": -4.61, "HISS": -4.33, "HSE06, relaxed": -3.58}}}, "search": "36 relaxations at neighbouring places, 14 NEBs and 17 saddles, some of which may be the same", "hops": [{"hop": "the O–O bond passes to another pair of O", "saddles_on_the_way": 1, "film's_change": {"furthest_move": "O by 1.14 Å", "move_over_0.5_Å": "1 O", "bonds_broken": "2 Ga–O", "bonds_made": "1 Ga–O"}, "saddle": {"its_unstable_mode_moves_most": "O", "bonds": ["O–O at 1.854 Å", "O–O at 2.011 Å"], "its_anions": [{"atom": "O", "its_metals_(and_how_many_O_each_has)": "Ga at 1.84 Å (4 O), Ga at 1.92 Å (4 O)", "Bader_charge_e": -1.03}, {"atom": "O", "its_metals_(and_how_many_O_each_has)": "Ga at 1.85 Å (4 O), Ga at 1.87 Å (4 O)", "Bader_charge_e": -1.1}, {"atom": "O", "its_metals_(and_how_many_O_each_has)": "Ga at 1.93 Å (5 O)", "Bader_charge_e": -0.61}], "moving_O's_metals": "Ga at 1.93 Å (5 O)", "atoms_within_3.5_Å_of_the_moving_O_xyz": "O 0.00 0.00 0.00; O 0.81 -1.67 -0.05; Ga 0.47 -0.16 -1.87; O -1.09 1.67 0.26; Ga 2.06 1.36 0.33; Ga 1.30 -1.27 1.76; O -0.41 -0.93 2.32; O 2.08 0.72 -1.45; Ga -2.58 0.56 0.17; O -1.16 -1.20 -2.19; O -2.54 -1.29 0.29; O 1.23 1.87 1.97; O 2.75 -0.24 1.14; O -0.41 1.36 -2.70; Ga -0.51 2.42 1.87; O 1.03 3.04 -0.32; Ga -0.34 2.93 -1.57; Ga 0.29 -3.36 -0.52; Ga -1.92 -2.23 1.84", "imaginary_wavenumber_cm⁻¹": 323}, "end": {"it_is": "a peroxide ion", "bonds": ["O–O at 1.483 Å"], "its_anions": [{"atom": "O", "its_metals_(and_how_many_O_each_has)": "Ga at 1.89 Å (5 O)", "Bader_charge_e": -0.63}, {"atom": "O", "its_metals_(and_how_many_O_each_has)": "Ga at 1.86 Å (4 O), Ga at 1.94 Å (4 O)", "Bader_charge_e": -0.79}]}, "end_over_the_start_eV": {"r²SCAN": 0.42, "HSE06": 0.41, "DD-PBE0": 0.42, "HISS": 0.44, "HSE06, relaxed": 0.41}, "barrier_eV": {"r²SCAN": 0.87, "HSE06": 1.22, "DD-PBE0": 1.34, "HISS": 1.53, "HSE06, relaxed": 1.23}, "barrier's_range_across_methods": {"eV": 0.66, "percent_of_their_mean": 54}, "repeats": [{"method": "r²SCAN in VASP 6.6.1, with its usual PAW potentials (In_d, Ga_d, Zn and O), at 600 eV and at the same k-point and structures. Where a filled level lies within 0.5 eV of the conduction edge, the lower of a singlet and a triplet is taken. A charged cell's PBEsol start warns of BRMIX, as it begins from neutral atoms.", "barrier_eV": 0.84}], "zero-point_change_eV": -0.05, "rates": {"100 °C": {"prefactor_THz": 39.0, "log10_of_the_rate_per_second": {"r²SCAN": 1.9, "HSE06": -2.9, "DD-PBE0": -4.5, "HISS": -7.1, "HSE06, relaxed": -3.0}, "range_in_decades": 9.0}, "250 °C": {"prefactor_THz": 32.0, "log10_of_the_rate_per_second": {"r²SCAN": 5.1, "HSE06": 1.7, "DD-PBE0": 0.6, "HISS": -1.3, "HSE06, relaxed": 1.7}, "range_in_decades": 6.4}, "400 °C": {"prefactor_THz": 29.0, "log10_of_the_rate_per_second": {"r²SCAN": 7.0, "HSE06": 4.3, "DD-PBE0": 3.4, "HISS": 2.0, "HSE06, relaxed": 4.3}, "range_in_decades": 5.0}}}], "barriers_of_the_other_hops_that_were_found,_in_r²SCAN_at_the_lower_cutoff_eV": [0.94, 0.96, 1.34, 1.38, 1.46], "notes": ["In r²SCAN, HSE06, DD-PBE0, HISS and relaxed HSE06, another charge's lowest form lies under the top of every hop that was found, so it may sooner change its charge in a film that has free electrons. Doing so in place may take more."]}], "note_on_the_runs": "A run of rough relaxations has up to four, with the time of all and the steps of the longest.", "run_times": ["rough r²SCAN relaxations of a search, in our DFT code, 15 runs (181 atoms): 266 to 1,267 s each on 4 vCPUs (AMD EPYC, Intel Xeon).", "rough r²SCAN bands, with their saddles and descents, in our DFT code, 35 runs (181 atoms): 239 to 8,238 s each on 4 vCPUs (AMD EPYC, Intel Xeon).", "r²SCAN saddle search and single point, in our DFT code, 3 runs (181 atoms): 219 to 264 s each on 8 vCPUs (AMD EPYC).", "single points in HSE06, DD-PBE0, HISS, with the search for lower states, in our DFT code (181 atoms): 37 s on one H100.", "HSE06 saddle search and single point, in our DFT code, 3 runs (181 atoms): 489 to 1,656 s each on 16 vCPUs (AMD EPYC, Intel Xeon).", "r²SCAN relaxation and single point, in our DFT code, 3 runs (181 atoms): 209 to 251 s each on 8 vCPUs (AMD EPYC).", "single points in HSE06, DD-PBE0, HISS, with the search for lower states, in our DFT code, 5 runs (181 atoms): 648 to 2,847 s each on 16 vCPUs (AMD EPYC, Intel Xeon).", "HSE06 relaxation and single point, in our DFT code, 2 runs (181 atoms): 383 to 416 s each on 16 vCPUs (AMD EPYC).", "the whole cell's rough r²SCAN force constants, by finite differences, in our DFT code, 5 runs (181 atoms): 184 to 207 s each on one H100.", "HSE06 relaxation and single point, in our DFT code (181 atoms): 37 s on one H100."]}